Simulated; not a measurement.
{"formula": "Cs2KAt3", "space_group": "P-3m1", "property": "orbital make-up of the electronic states", "method": {"name": "r²SCAN+rVV10, with Löwdin's projections of the states", "program": "our DFT code", "known_error": "In our tests on 61 crystals, our DFT code and VASP agreed within 0.05 eV on a centre and 1 point on a share nine times in ten, but another choice of orbitals often changes a share by 10 to 60% of itself, and typically moves a centre by 0.1 eV, or by 0.3 for an early metal's d and 0.7 for a metal's p."}, "notes": ["Our DFT code projects the states on free atoms' orbitals, made orthogonal by Löwdin's method, and our own script averages over energy, so counts and shares are approximate.", "A shell's centre is the mean energy of the middle 80% of its filled states, over all its element's atoms, and its marks are the means around their 10% and 90% points. Its count includes its share of the bonds, so a formally empty shell has one too.", "Energies are from the valence-band top, and states are counted down to −17 eV. A shell may have gaps between its marks, so its centre is a mean and needn't be a level. Weight in a distant band can pull a mark far out, and the centre too.", "The shares of the highest filled and the lowest empty state are means over any states that are degenerate with them. Those within 0.3 eV can differ, since a flatter band nearby can outweigh that state.", "The empty d shell of Cs isn't projected on, so the other atoms' shares take in part of that weight.", "These states are calculated without spin–orbit coupling, which would split At 6p and Cs 5p.", "The remaining notes are on the crystal's structure and ground state.", "Nearly all the compounds of At from which the hull is built are copies of like elements' compounds, so a missing competing phase is likelier than usual.", "Spin–orbit coupling, left out unless a result names it, is strong in At. In our r²SCAN tests it raised four astatides' formation energies by 0.2 eV per At atom, lowered KAtF₄'s by as much, and narrowed the astatides' gaps by up to 0.9 eV.", "The gap in r²SCAN+rVV10 is typically 20 to 30% too narrow, by our tests.", "With spin–orbit coupling a gap in r²SCAN+rVV10 is usually too narrow, so it needn't be nearer the real one than the gap without."], "caution": "Some of these results are doubtful; see the notes after them.", "structure": {"cell": {"a": 5.352, "c": 13.331}, "sites": [["Cs", "2d", "1/3", "2/3", 0.3224], ["K", "1a", 0, 0, 0], ["At", "1b", 0, 0, 0.5], ["At", "2d", "1/3", "2/3", 0.8557]], "relaxed_in": "r²SCAN+rVV10", "starting_structure": "a guess, made by putting other elements into another crystal's structure, with its cell estimated from like compounds, by learned potentials and a fit to DFT's volumes"}, "values": {"filled_shells": {"Cs 5p": {"electrons_per_atom": 6.0, "centre_eV": -7.28, "lower_mark_eV": -7.3, "upper_mark_eV": -7.2}, "K 3p": {"electrons_per_atom": 6.0, "centre_eV": -12.62, "lower_mark_eV": -12.9, "upper_mark_eV": -12.5}, "At 6p": {"electrons_per_atom": 5.7, "centre_eV": -0.47, "lower_mark_eV": -0.9, "upper_mark_eV": -0.2}}, "shares_within_0.3_eV_of_the_valence_band_top_percent": {"At 6p": 98, "the rest": 2}, "shares_within_0.3_eV_of_the_conduction_band_bottom_percent": {"At 6p": 3, "the rest": 97}, "shares_of_the_highest_filled_state_percent": {"At 6p": 98, "the rest": 2}, "shares_of_the_lowest_empty_state_percent": {"the rest": 100}}, "ground_state": {"method": "r²SCAN+rVV10", "program": "our DFT code", "energy_above_hull_meV_per_atom": 33, "magnetic_order": "none"}, "notes_on_the_results": {"notes": ["The highest energy at which Cs 5p holds most of the states is −7.18 eV, and the next band begins 6.00 eV above that. The highest energy at which K 3p holds most of the states is −12.43 eV, and the next band begins 5.00 eV above that.", "The rest of the states lies in shells that aren't named, such as most elements' outer s, or in no orbital, as between the atoms. At the conduction-band bottom it is so large that the named shells are a poor description. Most metals' empty p shells aren't projected on, so their neighbours' counts and shares take in part of that weight."]}, "run_times": {"this_property": ["Our DFT code, r²SCAN+rVV10 single point with density of states (6 atoms, 108 k-points, 720-point k-mesh for the density of states): 15 s on 16 vCPUs (Intel Xeon)."]}}